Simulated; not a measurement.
{"series": "Adsorption of the hydrides of Si, P, S and Cl on GaAs(110), with one OH on each top Ga and one H on each top As", "what_changes": "the element", "about": "These values are gathered from the members' own records, and the series may have further members that aren't given here. A pair of members is compared in the methods that have both. The methods disagree on it if two put it in opposite orders, each by more than any stated margin, and it's otherwise too close to tell if one is within that margin. Signs are counted likewise. A percentage is null where the mean size is within the margin. Agreement between methods doesn't show that they're right.", "quantities": [{"quantity": "adsorption energy, in eV", "methods_and_checks": ["Plane-wave PAW DFT, with one adsorbate in a periodic slab's cell. A learned potential proposed the poses, r²SCAN+rVV10 relaxed the best, and the other functionals took its lowest structure, which they relaxed again on metals and left as it was elsewhere, so another form may be lower in them. Each value is for the lowest structure found in which the adsorbate stays whole, counted from the clean slab and the free adsorbate, and is negative for binding. A member that reacted in every start, or in effect in its lowest structure, is missing. Reactions weren't searched for and no barrier was calculated, so a member with no remark on a lower product may be only metastable too. Members can also differ in their cell, as each one's coverage shows, and unlike surfaces in their slab's thickness and in how fully they're ended."], "members": [{"member": "SiH4", "note": "0.7 per nm²; no bond to the surface; counted from a metastable form of the clean slab; its class is unchecked against measurements", "r²SCAN+rVV10": -0.24, "rev-vdW-DF2": -0.21, "RPBE-D3": -0.22, "HSE06-D3": -0.28, "ωB97M-V": -0.27}, {"member": "PH3", "note": "0.7 per nm²; no bond to the surface; counted from a metastable form of the clean slab; its class is unchecked against measurements", "r²SCAN+rVV10": -0.31, "rev-vdW-DF2": -0.29, "RPBE-D3": -0.28, "HSE06-D3": -0.35, "ωB97M-V": -0.3}, {"member": "H2S", "note": "0.7 per nm²; hydrogen-bonded; counted from a metastable form of the clean slab; the search also met a lower product of a reaction, at -0.65 eV in r²SCAN+rVV10; its class is unchecked against measurements", "r²SCAN+rVV10": -0.43, "rev-vdW-DF2": -0.42, "RPBE-D3": -0.4, "HSE06-D3": -0.46, "ωB97M-V": -0.37}, {"member": "HCl", "note": "0.7 per nm²; hydrogen-bonded; counted from a metastable form of the clean slab; the search also met a lower product of a reaction, at -1.35 eV in r²SCAN+rVV10; its class is unchecked against measurements", "r²SCAN+rVV10": -0.21, "rev-vdW-DF2": -0.19, "RPBE-D3": -0.19, "HSE06-D3": -0.22, "ωB97M-V": -0.21}], "agreement": {"margin": 0.05, "all methods": {"on_each_member's_sign": {"agree": 4, "disagree": 0}, "on_each_pair's_order": {"agree": 4, "disagree": 0, "too_close_to_tell": 2}}, "rev-vdW-DF2 against r²SCAN+rVV10": {"on_each_member's_sign": {"agree": 4, "disagree": 0}, "on_each_pair's_order": {"agree": 5, "disagree": 0, "too_close_to_tell": 1}, "mean_difference": 0.02, "mean_absolute_difference_as_percent_of_the_mean_size": 6.7, "mean_absolute_difference_in_changes_between_members_as_percent_of_their_mean_size": 8.2}, "RPBE-D3 against r²SCAN+rVV10": {"on_each_member's_sign": {"agree": 4, "disagree": 0}, "on_each_pair's_order": {"agree": 5, "disagree": 0, "too_close_to_tell": 1}, "mean_difference": 0.025, "mean_absolute_difference_as_percent_of_the_mean_size": 8.4, "mean_absolute_difference_in_changes_between_members_as_percent_of_their_mean_size": 5.5}, "HSE06-D3 against r²SCAN+rVV10": {"on_each_member's_sign": {"agree": 4, "disagree": 0}, "on_each_pair's_order": {"agree": 5, "disagree": 0, "too_close_to_tell": 1}, "mean_difference": -0.03, "mean_absolute_difference_as_percent_of_the_mean_size": 10.1, "mean_absolute_difference_in_changes_between_members_as_percent_of_their_mean_size": 13.7}, "ωB97M-V against r²SCAN+rVV10": {"on_each_member's_sign": {"agree": 4, "disagree": 0}, "on_each_pair's_order": {"agree": 4, "disagree": 0, "too_close_to_tell": 2}, "mean_difference": 0.01, "mean_absolute_difference_as_percent_of_the_mean_size": 8.4, "mean_absolute_difference_in_changes_between_members_as_percent_of_their_mean_size": 38.4}}}]}